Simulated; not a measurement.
{"formula": "Ba4Re6O19", "space_group": "I23", "property": "plasma frequency and Fermi velocity", "method": {"name": "r²SCAN", "program": "The DFT code and BoltzTraP2 26.3.1", "known_error": "In our tests on 28 metals, its plasma frequencies missed the measured ones by 13% in the median and were mostly too high, most of all in the magnets Fe and FeSn, at 1.7 and 2.6 times the measured."}, "notes": ["BoltzTraP2 interpolated the bands from 1471 irreducible k-points. The sums over the Fermi surface are at 300 K, without spin–orbit coupling. The plasma frequency is Drude's, unscreened. All electrons are taken to have one mean free path λ, which isn't calculated. Correlations that make electrons heavier are left out."], "structure": {"cell": {"a": 9.391}, "sites": [["Ba", "8c", 0.1543, 0.1543, 0.1543], ["Re", "12e", 0.362, 0.5, 0], ["O", "2a", 0, 0, 0], ["O", "12d", 0.3396, 0, 0], ["O", "24f", 0.0064, 0.3645, 0.7041]], "relaxed_in": "r²SCAN", "starting_structure": "a guess, made by putting other elements into another crystal's structure, and relaxing or resizing it with learned potentials"}, "values": {"plasma_frequency_eV": 1.63, "rms_fermi_velocity_1e5_m_per_s": 2.07, "resistivity_times_mean_free_path_1e-16_ohm_m2": 42.3}, "ground_state": {"method": "r²SCAN", "program": "dft", "energy_above_hull_meV_per_atom": 9, "magnetic_order": "none"}, "notes_on_the_results": {"notes": ["On their own k-mesh, these sums have 0.34 states per eV and atom at the Fermi level."]}, "run_times": {"this_property": ["r²SCAN single point with band energies, 12 runs (29 atoms, 5×5×5 k-mesh): from 19 s (bands at 18 k-points) to 6.4 min (bands at 735 k-points) on 16 vCPUs, summing to 24 min.", "BoltzTraP2, band interpolation and Boltzmann transport, 6 runs (29 atoms, 8 bands): from 3 s (18 irreducible k-points) to 19 s (1,471 irreducible k-points) on 4 vCPUs (AMD EPYC), summing to 40 s.", "Together these used 6.4 vCPU-hours."]}}